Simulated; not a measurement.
{"material": "P2₁/c Ba₂TiO₄(10-1) on Pa-3 SrN₂O₆(110)", "family": "junctions of semiconductors and insulators", "design": {"substrate": "SrN2O6", "film": "Ba2TiO4", "fit": 1}, "method": "One abrupt interface between two stoichiometric slabs in vacuum, at 0 K, with the film strained to the substrate. Indices are on the axes of each space group's standard setting. Each crystal was relaxed beforehand in r²SCAN+rVV10 in VASP. The learned potential PET-MAD ranked its faces and endings, and with D3 chose the arrangement, and but for magnetic metals and some other magnets set the film's thinning and inner displacements and each slab's far face, which DFT holds as they are. r²SCAN+rVV10 in our DFT code (PAW, 480 eV, dipole correction) relaxed up to 6 Å on each side of the interface, and the same atoms of each slab alone, for up to three pairs of endings. The values are those of the pair with the highest work of separation less the cost of its two cuts, which is the potential's less what the bare slabs gain in DFT. Band edges are those of the unstrained bulk crystals in HSE06, plus any spin–orbit shift from r²SCAN in VASP, lined up by the atoms' potentials in each slab's middle, and followed to the interface along any field there.", "check_against_measurements": {"summary": "The valence offsets were compared with published measurements on 103 pairs, whatever face was measured, and the conduction offsets on 40, many of them derived from measured gaps. They were 0.91 and 0.93 eV off (root mean square). Half of the valence offsets were within 0.38 eV, but 19 missed by over 1 eV, and the worst by 3.9 eV. Sorted afterwards, those with a face that is said to be made neutral by a partly filled plane, or with a warning of a field, did no better than predicting no change, and those with a gap of over 6 eV were about 1.2 eV off. The work and the dipole are unchecked. About a fifth of the library was added after this comparison: most of its magnets, ordered alloys and semimetals, every crystal of over 24 atoms, and those with Pr, Nd or a noble gas.", "properties": {"valence offset": {"bar": "missed, with a mean error in a change of 0.92 eV, against a bar of 0.35 and 1.76 for predicting no change", "least_change_taken_as_resolved": "0.95 eV"}, "conduction offset": {"bar": "missed, with a mean error in a change of 0.70 eV, against a bar of 0.35 and 1.42 for predicting no change", "least_change_taken_as_resolved": "0.95 eV"}}}, "warnings": ["Only those faces of SrN₂O₆ that have small cells were tried, so it may have one of lower energy.", "Only those faces of Ba₂TiO₄ that have small cells were tried, so it may have one of lower energy.", "Nothing tests how far the two crystals would react in time, or whether this interface could be grown. Other faces, endings or oxygen contents can give very different values."], "caution": "Some of these results are doubtful; see the notes after them.", "substrate": {"formula": "SrN2O6", "space_group": "Pa-3", "lattice_lengths_A": [7.684, 7.684, 7.684], "face": "(110)", "cells_in_the_ending": 1, "outer_planes_before_relaxing": "O₃, NO at 0.4 Å, Sr₂N₂O₂ at 1.4 Å, O₂ at 1.6 Å", "on_the_relaxed_bare_face": "each element's outermost atom lies at a depth of 0.0 Å for O, 0.5 Å for N and 2.0 Å for Sr", "hse06_gap_eV": 5.78, "r2scan_rvv10_gap_without_spin_orbit_coupling_eV": 4.31, "spin_orbit_coupling_included": true, "bare_ionisation_energy_eV": 9.15, "bare_electron_affinity_eV": 3.37}, "film": {"formula": "Ba2TiO4", "space_group": "P2_1/c", "lattice_lengths_A": [6.095, 7.654, 11.82], "face": "(10-1)", "cells_in_the_ending": 1, "outer_planes_before_relaxing": "O₂, O₂ at 1.2 Å, Ba₄Ti₂ at 1.5 Å, O₂ at 1.8 Å (the cut goes through a plane of O₄, and leaves it partly filled, with O₂)", "on_the_relaxed_bare_face": "each element's outermost atom lies at a depth of 0.0 Å for O, 0.5 Å for Ba and 1.2 Å for Ti", "note": "The lattice lengths are the unstrained crystal's, and the bare levels the strained film's.", "hse06_gap_eV": 5.76, "r2scan_rvv10_gap_without_spin_orbit_coupling_eV": 4.77, "spin_orbit_coupling_included": true, "bare_ionisation_energy_eV": 6.07, "bare_electron_affinity_eV": 0.31}, "fit": "1 cell of Ba₂TiO₄(10-1) on 1 of SrN₂O₆(110), with [010] along [001], in 83.5 Å² and 210 atoms; the film is strained by +3.5% and +0.4% in the plane and −1.5% along its normal", "values": {"valence_offset_eV": 1.88, "conduction_offset_eV": 1.86, "work_of_separation_J_per_m2": 0.77, "shortest_distance_across_A": 2.43, "interface_dipole_eV": -1.2, "alignment": "staggered (type II), with the lower conduction edge in SrN₂O₆ and the higher valence edge in Ba₂TiO₄"}, "standard_errors": {}, "definitions": {"valence_offset_eV": "The film's valence edge less the substrate's.", "conduction_offset_eV": "The film's conduction edge less the substrate's.", "work_of_separation_J_per_m2": "The energy to part the interface into two relaxed slabs, with the film still strained.", "shortest_distance_across_A": "The shortest distance between an atom of the substrate and one of the film.", "interface_dipole_eV": "How far joining raises the film's levels against the substrate's, from where a common vacuum level puts them."}, "search": ["the learned potential PET-MAD, with D3's dispersion, relaxed 32 placings, and has a work of separation of 0.86 J/m² for this one", "SrN₂O₆ ends, before relaxing and in one cell of its face, in O₃, NO at 0.4 Å, Sr₂N₂O₂ at 1.4 Å, O₂ at 1.6 Å", "Ba₂TiO₄ ends, before relaxing and in one cell of its face, in O₂, O₂ at 1.2 Å, Ba₄Ti₂ at 1.5 Å, O₂ at 1.8 Å (the cut goes through a plane of O₄, and leaves it partly filled, with O₂)"], "other_endings": [], "bonding": "shortest distance across 2.43 Å (O–Sr, the film's atom first); contacts within 1.17 times their covalent radii and 0.7 Å of both atoms' shortest: O–Sr 2.4 per nm² at 2.43–2.44 Å, Ba–O 9.6 per nm² at 2.65–3.18 Å, Ba–N 1.2 per nm² at 3.30 Å", "structure": {"cell_A": [[7.684, 0.0, 0.0], [0.0, 10.867, 0.0], [0.0, 0.0, 51.2]], "symbols": "O O O O N O O Sr Sr N N O O N O O O O O O O O N O O Sr Sr N N O O N O O O O O O O O N O O Sr Sr N N O O N O O O O O O O O N O O Sr Sr N N O O N O O O O O O O O N O O Sr Sr N N O O N O O O O O O O O N O O Sr Sr N N O O N O O O O O O O O N O O Sr Sr N N O O N O O O O O O O O Ba Ba Ti Ti Ba Ba O O O O O O O O Ba Ba Ti Ti Ba Ba O O O O O O O O Ba Ba Ti Ti Ba Ba O O O O O O O O Ba Ba Ti Ti Ba Ba O O O O O O O O Ba Ba Ti Ti Ba Ba O O O O O O O O Ba Ba Ti Ti Ba Ba O O O O", "substrate_atoms": 126, "positions_from_the_learned_potential_A": [[0.9, 1.48, 6.74], [1.01, 3.65, 6.73], [5.48, 4.46, 7.6], [2.03, 6.68, 7.58], [0.66, 2.59, 7.24], [7.68, 2.62, 8.34], [3.64, 7.66, 8.65], [0.04, 5.32, 8.64], [0.0, 0.12, 8.76], [2.54, 7.09, 8.63], [5.05, 3.92, 8.63], [4.09, 3.13, 8.62], [7.23, 8.35, 8.33], [6.41, 8.26, 9.28], [5.63, 4.15, 9.74], [1.93, 6.91, 9.73], [2.09, 9.84, 9.81], [2.19, 1.14, 9.88], [6.14, 7.16, 9.79], [5.85, 9.31, 9.71], [5.92, 1.32, 10.24], [1.72, 4.02, 10.28], [2.64, 0.02, 10.23], [3.62, 10.81, 10.98], [0.17, 5.12, 11.33], [3.85, 2.79, 11.26], [3.81, 8.13, 11.25], [6.42, 1.02, 11.34], [1.19, 4.41, 11.35], [7.46, 0.32, 11.38], [4.02, 5.53, 11.59], [5.04, 5.48, 12.31], [5.9, 1.42, 12.4], [1.7, 4.07, 12.44], [1.76, 7.09, 12.67], [1.64, 9.26, 12.65], [5.48, 4.38, 12.7], [5.61, 6.54, 12.65], [5.52, 9.51, 12.93], [2.1, 1.3, 12.98], [1.2, 8.15, 13.02], [0.17, 8.1, 13.75], [3.67, 2.42, 14.0], [0.0, 0.0, 14.05], [0.0, 5.43, 14.05], [2.65, 1.69, 14.05], [5.04, 9.18, 14.05], [4.01, 8.45, 14.1], [7.52, 2.76, 14.35], [6.49, 2.72, 15.07], [5.59, 9.56, 15.11], [2.17, 1.35, 15.16], [2.1, 4.37, 15.35], [2.17, 6.55, 15.4], [6.01, 1.6, 15.41], [5.94, 3.78, 15.46], [6.01, 6.8, 15.65], [1.74, 9.45, 15.7], [2.65, 5.43, 15.74], [3.67, 5.39, 16.46], [0.17, 10.57, 16.72], [3.84, 8.15, 16.76], [3.84, 2.72, 16.76], [6.49, 6.46, 16.76], [1.2, 9.84, 16.76], [7.52, 5.73, 16.81], [4.01, 0.05, 17.06], [5.04, 0.0, 17.79], [5.94, 6.85, 17.83], [1.68, 9.5, 17.88], [1.74, 1.65, 18.07], [1.68, 3.83, 18.12], [5.52, 9.75, 18.13], [5.59, 1.07, 18.18], [5.52, 4.08, 18.37], [2.1, 6.74, 18.41], [1.2, 2.72, 18.45], [0.17, 2.67, 19.18], [3.67, 7.85, 19.43], [0.0, 5.43, 19.48], [0.0, 0.0, 19.48], [2.65, 7.12, 19.48], [5.04, 3.74, 19.48], [4.01, 3.02, 19.53], [7.52, 8.2, 19.78], [6.49, 8.15, 20.51], [5.59, 4.13, 20.55], [2.17, 6.79, 20.59], [2.14, 9.86, 20.78], [2.16, 1.15, 20.96], [6.01, 7.05, 20.85], [5.95, 9.21, 20.9], [5.91, 1.38, 21.12], [1.68, 4.06, 21.23], [2.64, 0.03, 21.25], [3.62, 10.83, 22.03], [0.25, 5.26, 22.32], [3.8, 2.78, 22.19], [3.86, 8.12, 22.12], [6.42, 1.05, 22.2], [1.2, 4.46, 22.32], [7.47, 0.36, 22.22], [4.06, 5.52, 22.54], [5.06, 5.43, 23.3], [5.89, 1.4, 23.29], [1.69, 4.06, 23.4], [1.89, 7.06, 23.76], [1.58, 9.17, 23.41], [5.51, 4.3, 23.58], [5.58, 6.46, 23.76], [5.44, 9.31, 23.88], [2.18, 1.12, 24.26], [1.37, 8.14, 24.08], [0.62, 8.2, 25.1], [3.82, 1.21, 25.67], [7.54, 10.72, 24.72], [0.09, 5.5, 25.18], [2.67, 0.87, 25.37], [4.91, 9.19, 25.02], [3.8, 8.68, 25.14], [0.06, 2.71, 25.32], [6.69, 2.59, 25.97], [5.55, 9.62, 26.01], [1.96, 0.22, 26.23], [6.42, 1.47, 26.48], [5.93, 3.55, 26.14], [5.26, 2.95, 44.47], [1.5, 0.79, 44.38], [1.97, 8.77, 43.25], [0.38, 4.09, 43.82], [0.5, 6.61, 43.08], [2.69, 2.98, 43.57], [2.43, 10.54, 43.31], [6.34, 3.78, 43.3], [6.52, 0.73, 44.04], [4.37, 7.73, 42.87], [4.27, 10.6, 43.4], [5.73, 5.4, 42.71], [6.34, 2.51, 41.95], [2.06, 0.34, 41.65], [6.75, 8.19, 41.71], [2.62, 6.24, 41.66], [2.88, 3.39, 40.76], [4.27, 8.95, 40.5], [4.41, 0.94, 40.49], [1.67, 8.94, 40.36], [2.23, 5.05, 40.33], [6.03, 8.76, 40.16], [5.58, 4.96, 40.12], [0.53, 1.97, 40.13], [0.45, 4.98, 40.12], [6.8, 10.37, 39.75], [6.41, 7.55, 38.85], [3.02, 5.55, 38.75], [5.73, 2.59, 38.76], [2.32, 0.57, 38.67], [1.94, 8.68, 37.69], [0.64, 3.25, 37.47], [0.51, 6.14, 37.39], [3.17, 3.19, 37.36], [2.7, 10.3, 37.31], [6.54, 3.08, 37.2], [7.01, 10.2, 37.15], [4.35, 7.25, 37.13], [4.47, 10.15, 37.05], [5.77, 4.7, 36.82], [6.18, 1.93, 35.85], [1.88, 10.79, 35.75], [6.85, 7.83, 35.77], [2.58, 5.81, 35.68], [2.96, 3.06, 34.69], [4.27, 8.49, 34.47], [4.39, 0.52, 34.39], [1.73, 8.43, 34.37], [2.2, 4.68, 34.31], [6.04, 8.33, 34.21], [5.57, 4.58, 34.15], [0.55, 1.62, 34.13], [0.42, 4.53, 34.05], [6.81, 9.95, 33.83], [6.41, 7.18, 32.85], [3.02, 5.17, 32.76], [5.73, 2.21, 32.77], [2.32, 0.2, 32.68], [1.9, 8.37, 31.68], [0.63, 2.67, 31.44], [0.49, 5.8, 31.34], [3.19, 2.79, 31.27], [2.8, 9.95, 31.34], [6.52, 2.72, 31.23], [7.09, 9.68, 31.11], [4.28, 6.97, 31.15], [4.56, 9.68, 31.33], [5.79, 4.4, 31.03], [5.99, 1.61, 29.9], [2.3, 10.69, 29.75], [6.62, 7.3, 29.82], [2.47, 5.73, 29.53], [2.96, 2.99, 28.61], [4.38, 8.28, 28.44], [4.5, 0.21, 28.3], [2.01, 7.83, 27.74], [1.91, 4.49, 28.3], [6.17, 8.07, 28.22], [5.48, 4.8, 28.44], [0.66, 1.35, 28.58], [0.2, 3.97, 28.62], [7.05, 9.69, 28.36], [6.68, 6.76, 27.05], [1.99, 5.42, 26.76]], "relaxed_positions_A": [[0.9, 1.48, 6.74], [1.01, 3.65, 6.73], [5.48, 4.46, 7.6], [2.03, 6.68, 7.58], [0.66, 2.59, 7.24], [7.68, 2.62, 8.34], [3.64, 7.66, 8.65], [0.04, 5.32, 8.64], [0.0, 0.12, 8.76], [2.54, 7.09, 8.63], [5.05, 3.92, 8.63], [4.09, 3.13, 8.62], [7.23, 8.35, 8.33], [6.41, 8.26, 9.28], [5.63, 4.15, 9.74], [1.93, 6.91, 9.73], [2.09, 9.84, 9.81], [2.19, 1.14, 9.88], [6.14, 7.16, 9.79], [5.85, 9.31, 9.71], [5.92, 1.32, 10.24], [1.72, 4.02, 10.28], [2.64, 0.02, 10.23], [3.62, 10.81, 10.98], [0.17, 5.12, 11.33], [3.85, 2.79, 11.26], [3.81, 8.13, 11.25], [6.42, 1.02, 11.34], [1.19, 4.41, 11.35], [7.46, 0.32, 11.38], [4.02, 5.53, 11.59], [5.04, 5.48, 12.31], [5.9, 1.42, 12.4], [1.7, 4.07, 12.44], [1.76, 7.09, 12.67], [1.64, 9.26, 12.65], [5.48, 4.38, 12.7], [5.61, 6.54, 12.65], [5.52, 9.51, 12.93], [2.1, 1.3, 12.98], [1.2, 8.15, 13.02], [0.17, 8.1, 13.75], [3.67, 2.42, 14.0], [0.0, 0.0, 14.05], [0.0, 5.43, 14.05], [2.65, 1.69, 14.05], [5.04, 9.18, 14.05], [4.01, 8.45, 14.1], [7.52, 2.76, 14.35], [6.49, 2.72, 15.07], [5.59, 9.56, 15.11], [2.17, 1.35, 15.16], [2.1, 4.37, 15.35], [2.17, 6.55, 15.4], [6.01, 1.6, 15.41], [5.94, 3.78, 15.46], [6.01, 6.8, 15.65], [1.74, 9.45, 15.7], [2.65, 5.43, 15.74], [3.67, 5.39, 16.46], [0.17, 10.57, 16.72], [3.84, 8.15, 16.76], [3.84, 2.72, 16.76], [6.49, 6.46, 16.76], [1.2, 9.84, 16.76], [7.52, 5.73, 16.81], [4.01, 0.05, 17.06], [5.04, 0.0, 17.79], [5.94, 6.85, 17.83], [1.68, 9.5, 17.88], [1.74, 1.65, 18.07], [1.68, 3.83, 18.12], [5.52, 9.75, 18.13], [5.59, 1.07, 18.18], [5.52, 4.08, 18.37], [2.1, 6.74, 18.41], [1.2, 2.72, 18.45], [0.17, 2.67, 19.18], [3.67, 7.85, 19.43], [0.0, 5.43, 19.48], [0.0, 0.0, 19.48], [2.65, 7.12, 19.48], [5.04, 3.74, 19.48], [4.01, 3.02, 19.53], [7.52, 8.2, 19.78], [6.49, 8.15, 20.51], [5.59, 4.13, 20.55], [2.17, 6.79, 20.59], [2.14, 9.84, 20.73], [2.17, 1.13, 20.9], [6.01, 7.05, 20.85], [5.94, 9.21, 20.88], [5.91, 1.38, 21.08], [1.71, 4.04, 21.17], [2.65, 0.01, 21.2], [3.64, 10.8, 21.97], [0.23, 5.24, 22.21], [3.77, 2.75, 22.24], [3.86, 8.1, 22.17], [6.42, 1.05, 22.17], [1.2, 4.46, 22.24], [7.48, 0.38, 22.18], [4.04, 5.48, 22.5], [5.06, 5.4, 23.23], [5.88, 1.38, 23.26], [1.68, 4.09, 23.34], [1.83, 7.07, 23.67], [1.55, 9.2, 23.35], [5.54, 4.27, 23.5], [5.58, 6.44, 23.68], [5.61, 9.3, 23.74], [2.18, 1.2, 24.09], [1.35, 8.16, 24.01], [0.64, 8.23, 25.06], [3.84, 1.44, 25.46], [7.59, 10.77, 24.72], [0.12, 5.53, 25.22], [2.71, 1.01, 25.21], [4.94, 9.25, 24.82], [3.83, 8.71, 24.84], [0.07, 2.75, 25.23], [6.69, 2.64, 25.88], [5.45, 9.77, 25.83], [2.06, 0.36, 26.1], [6.42, 1.52, 26.4], [5.93, 3.6, 26.03], [5.24, 3.01, 44.33], [1.49, 0.85, 44.24], [1.96, 8.83, 43.11], [0.37, 4.14, 43.67], [0.48, 6.66, 42.94], [2.67, 3.03, 43.43], [2.41, 10.59, 43.17], [6.32, 3.84, 43.16], [6.5, 0.79, 43.9], [4.35, 7.78, 42.73], [4.25, 10.66, 43.25], [5.71, 5.45, 42.57], [6.32, 2.57, 41.81], [2.04, 0.4, 41.51], [6.73, 8.24, 41.57], [2.6, 6.29, 41.51], [2.87, 3.44, 40.61], [4.25, 9.01, 40.35], [4.4, 0.99, 40.35], [1.65, 9.0, 40.22], [2.21, 5.11, 40.19], [6.02, 8.82, 40.02], [5.57, 5.01, 39.98], [0.51, 2.03, 39.99], [0.43, 5.03, 39.98], [6.78, 10.43, 39.61], [6.4, 7.61, 38.7], [3.0, 5.61, 38.61], [5.72, 2.64, 38.62], [2.31, 0.63, 38.53], [1.92, 8.73, 37.55], [0.62, 3.3, 37.33], [0.5, 6.19, 37.24], [3.16, 3.25, 37.22], [2.68, 10.36, 37.17], [6.53, 3.14, 37.06], [7.0, 10.26, 37.01], [4.34, 7.3, 36.98], [4.46, 10.2, 36.9], [5.76, 4.75, 36.68], [6.16, 1.98, 35.71], [1.86, 10.85, 35.61], [6.84, 7.89, 35.62], [2.57, 5.87, 35.54], [2.95, 3.11, 34.55], [4.25, 8.55, 34.33], [4.38, 0.57, 34.25], [1.71, 8.49, 34.22], [2.19, 4.73, 34.17], [6.03, 8.38, 34.06], [5.56, 4.63, 34.01], [0.53, 1.68, 33.99], [0.41, 4.58, 33.91], [6.79, 10.0, 33.68], [6.4, 7.23, 32.71], [3.0, 5.23, 32.61], [5.72, 2.27, 32.63], [2.31, 0.25, 32.54], [1.88, 8.41, 31.5], [0.6, 2.75, 31.22], [0.48, 5.86, 31.25], [3.17, 2.88, 31.18], [2.76, 10.01, 31.19], [6.48, 2.79, 31.08], [7.05, 9.73, 31.01], [4.28, 7.02, 31.07], [4.53, 9.75, 31.16], [5.77, 4.48, 30.88], [5.96, 1.7, 29.73], [2.26, 10.7, 29.58], [6.63, 7.38, 29.67], [2.42, 5.77, 29.42], [2.96, 3.05, 28.47], [4.36, 8.36, 28.29], [4.46, 0.29, 28.19], [1.94, 7.92, 27.83], [1.94, 4.56, 28.13], [6.15, 8.14, 28.08], [5.45, 4.87, 28.32], [0.63, 1.43, 28.49], [0.2, 4.05, 28.25], [7.04, 9.76, 28.14], [6.64, 6.84, 26.9], [2.1, 5.56, 26.63]], "largest_force_eV_per_A": 0.142}, "notes_on_the_results": {"warnings": ["Ba₂TiO₄'s bare levels, and so the dipole, are those of its partly filled plane, and may be far from a real surface's. So may the line-up, where the crystals hardly bond.", "Alone, the slab of Ba₂TiO₄ has rearranged, moving an atom of Ba by 1.4 Å. Its bare levels are that slab's, and the work is measured against it."]}, "run_times": ["structure search with the learned potential PET-MAD and D3 (210 atoms): 1,031 s on 16 vCPUs (AMD EPYC).", "r²SCAN+rVV10 potentials and edges of a bulk crystal in our DFT code, 2 runs (28 to 36 atoms): 6 to 15 s each on 16 vCPUs (AMD EPYC).", "HSE06 band edges of a bulk crystal in our DFT code, 2 runs (28 to 36 atoms): 9 to 16 s each on 60 vCPUs (AMD EPYC).", "r²SCAN+rVV10 relaxation of a slab in our DFT code, 3 runs (84 to 210 atoms): 82 to 2,113 s each on 16 vCPUs (AMD EPYC, Intel Xeon).", "r²SCAN+rVV10 single point of a slab in our DFT code, 3 runs (84 to 210 atoms): 78 to 292 s each on 16 vCPUs (Intel Xeon)."]}